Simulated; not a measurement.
{"formula": "Fr3H2I", "space_group": "P-3m1", "property": "Bader charges", "method": {"name": "r²SCAN+rVV10, with Bader's analysis of the density", "program": "our DFT code", "known_error": "In our tests on over 100 crystals, our DFT code's and VASP's mean charges of an element differed by 0.01 e in the median, and by about 0.3 e at most, in perchlorates, where our DFT code's match a calculation with all the electrons."}, "notes": ["A Bader charge is not an oxidation state: in a salt it's usually smaller, and in an alloy it also counts how the atoms share the space.", "Our own script averages the atoms' charges, and gives any maximum of the density on a bond between two like atoms of a non-metal or metalloid to those atoms.", "The values leave out spin–orbit coupling.", "The remaining notes are on the crystal's structure and ground state.", "Nearly all the compounds of Fr from which the hull is built are copies of like elements' compounds, so a missing competing phase is likelier than usual.", "The gap in r²SCAN+rVV10 is typically 20 to 30% too narrow, by our tests."], "structure": {"cell": {"a": 4.837, "c": 12.076}, "sites": [["Fr", "1a", 0, 0, 0], ["Fr", "2d", "1/3", "2/3", 0.2836], ["H", "2d", "1/3", "2/3", 0.8578], ["I", "1b", 0, 0, 0.5]], "relaxed_in": "r²SCAN+rVV10", "starting_structure": "a guess, made by putting other elements into another crystal's structure, with its cell estimated from like compounds, by learned potentials and a fit to DFT's volumes"}, "values": {"mean_charges_e": {"Fr": 0.78, "H": -0.76, "I": -0.8}, "mean_basin_volumes_Å3": {"Fr": 47.3, "H": 21.1, "I": 58.7}}, "ground_state": {"method": "r²SCAN+rVV10", "program": "our DFT code", "energy_above_hull_meV_per_atom": 44, "magnetic_order": "none"}, "run_times": {"this_property": ["Our DFT code, r²SCAN+rVV10 single point with Bader charges (6 atoms, 192 k-points): 39 s on 4 vCPUs (Intel Xeon)."]}}